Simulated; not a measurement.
{"series": "Ideal strengths of rutile-type TiO2", "what_changes": "the load", "about": "These values are gathered from the members' own records, and the series may have further members that aren't given here. A pair of members is compared in the methods that have both. The methods disagree on it if two put it in opposite orders, each by more than any stated margin, and it's otherwise too close to tell if one is within that margin. Signs are counted likewise. A percentage is null where the mean size is within the margin. Agreement between methods doesn't show that they're right.", "quantities": [{"quantity": "the peak stress, in GPa", "methods_and_checks": [{"for": ["tension along [0 0 1]", "tension along [1 0 0]", "tension along [1 1 0]"], "about": "The ideal strength is the first peak of the true stress against the engineering strain, along a path that keeps the cell's periodicity and the symmetry that the load leaves. It is an upper bound for a crystal with no defects, and real ones usually fail far below it. Each functional followed its own path in VASP 6.6.1 (a patched build), but any value of HSE06's is an estimate from a single point. On the cases calculated so far, the main method missed its check against published measurements, most of them taken from abstracts or at second hand: the limit in tension should be at least the strength of the best whiskers, nanowires and sheets, and was 2.4 times that at the median of 31 axes. But it was over 10% below in 5, mostly fcc metals along [1 1 0], whose measurements are themselves doubtful. Over all, the order was right in 84% of the pairs whose measurements differ by over 30%."}, {"for": ["shear on (0 0 1) along [0 1 0]", "shear on (0 1 0) along [0 0 1]", "shear on (1 1 0) along [0 0 1]"], "about": "The ideal strength is the first peak of the true stress against the engineering strain, along a path that keeps the cell's periodicity and the symmetry that the load leaves. It is an upper bound for a crystal with no defects, and real ones usually fail far below it. Each functional followed its own path in VASP 6.6.1 (a patched build), but any value of HSE06's is an estimate from a single point. On the cases calculated so far, the main method missed its check against published measurements, most of them taken from abstracts or at second hand: a crystal's lowest limit in shear differed from the stress at an indenter's first pop-in by 38% (1.9 GPa) at the median of 22 crystals, and was the higher in 12, and the order was right in 83% of the pairs whose measurements differ by over 30%."}], "members": [{"member": "tension along [0 0 1]", "note": "In r²SCAN the path becomes unstable at about 0.83% strain and 3.24 GPa, which is 6% of its highest stress, by a soft phonon at Γ. Beyond that the crystal would leave this path. It may fail there, or turn into a less symmetric form that carries more, which wasn't followed.", "r2SCAN": 52.2, "PBEsol": 50.8, "RPBE": 41.8, "HSE06": 52.7}, {"member": "tension along [1 0 0]", "note": "In r²SCAN the path becomes unstable at about 1.86% strain and 2.9 GPa, which is 9% of its highest stress, by a soft phonon at Γ. Beyond that the crystal would leave this path. It may fail there, or turn into a less symmetric form that carries more, which wasn't followed.", "r2SCAN": 33.2, "PBEsol": 32.3, "RPBE": 24.4, "HSE06": 33.2}, {"member": "tension along [1 1 0]", "note": "In r²SCAN the path is already unstable at its first point, a strain of 1.0%, by a soft phonon at Γ. So the crystal wouldn't follow it.", "r2SCAN": 30.0, "PBEsol": 28.9, "RPBE": 21.7, "HSE06": 29.7}, {"member": "shear on (0 0 1) along [0 1 0]", "note": "In r²SCAN the path becomes unstable at about 2.3% strain and 2.97 GPa, which is 9% of its highest stress, by a soft phonon at Γ. Beyond that the crystal would leave this path. It may fail there, or turn into a less symmetric form that carries more, which wasn't followed.", "r2SCAN": 34.9, "PBEsol": 32.1, "RPBE": 31.1, "HSE06": 37.5}, {"member": "shear on (0 1 0) along [0 0 1]", "note": "In r²SCAN the path becomes unstable at about 2.3% strain and 2.95 GPa, which is 10% of its highest stress, by a soft phonon at Γ. Beyond that the crystal would leave this path. It may fail there, or turn into a less symmetric form that carries more, which wasn't followed.", "r2SCAN": 29.5, "PBEsol": 27.8, "RPBE": 24.0, "HSE06": 30.1}, {"member": "shear on (1 1 0) along [0 0 1]", "note": "In r²SCAN the path becomes unstable at about 2.4% strain and 3.1 GPa, which is 13% of its highest stress, by a soft phonon at Γ. Beyond that the crystal would leave this path. It may fail there, or turn into a less symmetric form that carries more, which wasn't followed.", "r2SCAN": 23.2, "PBEsol": 21.5, "RPBE": 19.2, "HSE06": 23.7}], "agreement": {"margin": 0.2, "all methods": {"on_each_member's_sign": {"agree": 6, "disagree": 0}, "on_each_pair's_order": {"agree": 13, "disagree": 1, "too_close_to_tell": 1}}, "PBEsol against r2SCAN": {"on_each_member's_sign": {"agree": 6, "disagree": 0}, "on_each_pair's_order": {"agree": 14, "disagree": 0, "too_close_to_tell": 1}, "mean_difference": -1.6, "mean_absolute_difference_as_percent_of_the_mean_size": 4.7, "mean_absolute_difference_in_changes_between_members_as_percent_of_their_mean_size": 7.1}, "RPBE against r2SCAN": {"on_each_member's_sign": {"agree": 6, "disagree": 0}, "on_each_pair's_order": {"agree": 14, "disagree": 1}, "mean_difference": -6.8, "mean_absolute_difference_as_percent_of_the_mean_size": 20.1, "mean_absolute_difference_in_changes_between_members_as_percent_of_their_mean_size": 30.5}, "HSE06 against r2SCAN": {"on_each_member's_sign": {"agree": 6, "disagree": 0}, "on_each_pair's_order": {"agree": 14, "disagree": 1}, "mean_difference": 0.65, "mean_absolute_difference_as_percent_of_the_mean_size": 2.2, "mean_absolute_difference_in_changes_between_members_as_percent_of_their_mean_size": 9.9}}}, {"quantity": "the strain at the peak, in per cent", "methods_and_checks": [{"for": ["tension along [0 0 1]", "tension along [1 0 0]", "tension along [1 1 0]"], "about": "The ideal strength is the first peak of the true stress against the engineering strain, along a path that keeps the cell's periodicity and the symmetry that the load leaves. It is an upper bound for a crystal with no defects, and real ones usually fail far below it. Each functional followed its own path in VASP 6.6.1 (a patched build), but any value of HSE06's is an estimate from a single point. On the cases calculated so far, the main method missed its check against published measurements, most of them taken from abstracts or at second hand: the limit in tension should be at least the strength of the best whiskers, nanowires and sheets, and was 2.4 times that at the median of 31 axes. But it was over 10% below in 5, mostly fcc metals along [1 1 0], whose measurements are themselves doubtful. Over all, the order was right in 84% of the pairs whose measurements differ by over 30%."}, {"for": ["shear on (0 0 1) along [0 1 0]", "shear on (0 1 0) along [0 0 1]", "shear on (1 1 0) along [0 0 1]"], "about": "The ideal strength is the first peak of the true stress against the engineering strain, along a path that keeps the cell's periodicity and the symmetry that the load leaves. It is an upper bound for a crystal with no defects, and real ones usually fail far below it. Each functional followed its own path in VASP 6.6.1 (a patched build), but any value of HSE06's is an estimate from a single point. On the cases calculated so far, the main method missed its check against published measurements, most of them taken from abstracts or at second hand: a crystal's lowest limit in shear differed from the stress at an indenter's first pop-in by 38% (1.9 GPa) at the median of 22 crystals, and was the higher in 12, and the order was right in 83% of the pairs whose measurements differ by over 30%."}], "members": [{"member": "tension along [0 0 1]", "note": "In r²SCAN the path becomes unstable at about 0.83% strain and 3.24 GPa, which is 6% of its highest stress, by a soft phonon at Γ. Beyond that the crystal would leave this path. It may fail there, or turn into a less symmetric form that carries more, which wasn't followed.", "r2SCAN": 35.0, "PBEsol": 37.5, "RPBE": 35.0}, {"member": "tension along [1 0 0]", "note": "In r²SCAN the path becomes unstable at about 1.86% strain and 2.9 GPa, which is 9% of its highest stress, by a soft phonon at Γ. Beyond that the crystal would leave this path. It may fail there, or turn into a less symmetric form that carries more, which wasn't followed.", "r2SCAN": 27.5, "PBEsol": 27.5, "RPBE": 25.0}, {"member": "tension along [1 1 0]", "note": "In r²SCAN the path is already unstable at its first point, a strain of 1.0%, by a soft phonon at Γ. So the crystal wouldn't follow it.", "r2SCAN": 13.8, "PBEsol": 13.8, "RPBE": 15.0}, {"member": "shear on (0 0 1) along [0 1 0]", "note": "In r²SCAN the path becomes unstable at about 2.3% strain and 2.97 GPa, which is 9% of its highest stress, by a soft phonon at Γ. Beyond that the crystal would leave this path. It may fail there, or turn into a less symmetric form that carries more, which wasn't followed.", "r2SCAN": 31.5, "PBEsol": 30.8, "RPBE": 31.5}, {"member": "shear on (0 1 0) along [0 0 1]", "note": "In r²SCAN the path becomes unstable at about 2.3% strain and 2.95 GPa, which is 10% of its highest stress, by a soft phonon at Γ. Beyond that the crystal would leave this path. It may fail there, or turn into a less symmetric form that carries more, which wasn't followed.", "r2SCAN": 33.4, "PBEsol": 33.0, "RPBE": 31.5}, {"member": "shear on (1 1 0) along [0 0 1]", "note": "In r²SCAN the path becomes unstable at about 2.4% strain and 3.1 GPa, which is 13% of its highest stress, by a soft phonon at Γ. Beyond that the crystal would leave this path. It may fail there, or turn into a less symmetric form that carries more, which wasn't followed.", "r2SCAN": 24.5, "PBEsol": 24.5, "RPBE": 22.9}], "agreement": {"margin": 2.0, "all methods": {"on_each_member's_sign": {"agree": 6, "disagree": 0}, "on_each_pair's_order": {"agree": 13, "disagree": 0, "too_close_to_tell": 2}}, "PBEsol against r2SCAN": {"on_each_member's_sign": {"agree": 6, "disagree": 0}, "on_each_pair's_order": {"agree": 13, "disagree": 0, "too_close_to_tell": 2}, "mean_difference": 0.233, "mean_absolute_difference_as_percent_of_the_mean_size": 2.2, "mean_absolute_difference_in_changes_between_members_as_percent_of_their_mean_size": 12.6}, "RPBE against r2SCAN": {"on_each_member's_sign": {"agree": 6, "disagree": 0}, "on_each_pair's_order": {"agree": 13, "disagree": 0, "too_close_to_tell": 2}, "mean_difference": -0.8, "mean_absolute_difference_as_percent_of_the_mean_size": 4.3, "mean_absolute_difference_in_changes_between_members_as_percent_of_their_mean_size": 18.9}}}]}